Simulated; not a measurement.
{"material": "C2/m Hf₂Te(100) on I4/mmm Pr₂O₂Te(103)", "family": "metals on semiconductors and insulators", "design": {"substrate": "Pr2O2Te", "film": "Hf2Te", "fit": 1}, "method": "One abrupt interface between two stoichiometric slabs in vacuum, at 0 K, with the film strained to the substrate. Indices are on the axes of each space group's standard setting. Each crystal was relaxed beforehand in r²SCAN+rVV10 in VASP. The learned potential PET-MAD ranked its faces and endings, and with D3 chose the arrangement, and but for magnetic metals and some other magnets set the film's thinning and inner displacements and each slab's far face, which DFT holds as they are. r²SCAN+rVV10 in our DFT code (PAW, 480 eV, dipole correction) relaxed up to 6 Å on each side of the interface, and the same atoms of each slab alone, for up to three pairs of endings. The values are those of the pair with the highest work of separation less the cost of its two cuts, which is the potential's less what the bare slabs gain in DFT. Band edges are those of the unstrained bulk crystals in HSE06, plus any spin–orbit shift from r²SCAN in VASP, lined up by the atoms' potentials in each slab's middle, and followed to the interface along any field there.", "check_against_measurements": {"summary": "The barriers were compared with published measurements on 249 pairs, whatever face was measured and with a pair's two barriers related by its measured gap, and were 0.45 eV off for electrons and 0.53 for holes (root mean square), with the largest misses on wide gaps. Their differences between two substrates under one metal beat predicting none, though for electrons only narrowly without the gaps of over 5 eV, but those between two metals on one substrate didn't: they were 0.44 eV off against 0.38, though 70% of those measured at 0.2 eV or more had the right sign. The works were compared with those of 62 pairs, mostly from liquid drops on ceramics or glass and then raised by 28% (the median by which the solid metals' calculated surface energies exceed their liquids' measured surface tensions), and were 0.76 J/m² too high on average, most of all on nitrides, SiC and diamond, and their differences were worse than predicting none (1.04 against 0.54 J/m²). The dipole is unchecked. Where two metals' barriers were calculated to differ by 0.65 eV or more, the measured difference was typically a third of that, so a ranking of metals is the calculation's, and may not hold in real contacts. The 25 electron barriers that were calculated at 0.6 eV or less, with 1.5 eV or more for holes, were 0.5 eV too low on average. About a fifth of the library was added after this comparison: most of its magnets, ordered alloys and semimetals, every crystal of over 24 atoms, and those with Pr, Nd or a noble gas. Eleven electron barriers with those metals, seven of them Cr's, were then 0.77 eV off, or 0.43 without Cr on BN, which was 2.2 eV too low. Three more were stopped unfinished.", "properties": {"electron barrier": {"bar": "missed, with an error in a change of substrate of 0.63 eV, against a bar of 0.40 and 1.31 for predicting no change", "least_change_taken_as_resolved": "0.65 eV"}, "hole barrier": {"bar": "missed, with an error in a change of substrate of 0.80 eV, against a bar of 0.40 and 1.71 for predicting no change", "least_change_taken_as_resolved": "0.8 eV"}}, "failed": {"a barrier's change between two metals on one substrate": "an error of 0.44 eV, against a bar of 0.40 and 0.38 for predicting no change", "work of separation": "an error in a change of 1.04 J/m², against a bar of 0.45 and 0.54 for predicting no change"}}, "known_limit": "Against measurements of liquid metals on crystals with a gap, this method's works of separation did worse than predicting no change. They are those of ideal, clean faces, and can be many times the measured ones, above all on diamond, SiC and nitrides.", "warnings": ["The 4f electrons of Pr are held in the core, as for a trivalent atom, by pslibrary's PAW files with an added f projector that was set by agreement with VASP.", "In real Pr₂O₂Te, 4f levels can lie inside this gap, which may then be narrower, and neither code has them.", "Nothing tests how far the two crystals would react in time, or whether this interface could be grown. Other faces, endings or oxygen contents can give very different values."], "substrate": {"formula": "Pr2O2Te", "space_group": "I4/mmm", "lattice_lengths_A": [4.078, 4.078, 12.969], "face": "(103)", "cells_in_the_ending": 1, "outer_planes_before_relaxing": "O, Pr₂Te at 0.7 Å, O at 1.5 Å, O at 3.0 Å", "on_the_relaxed_bare_face": "each element's outermost atom lies at a depth of 0.0 Å for O, 0.7 Å for Te and 0.7 Å for Pr", "hse06_gap_eV": 2.25, "r2scan_rvv10_gap_without_spin_orbit_coupling_eV": 2.06, "spin_orbit_coupling_included": true, "bare_ionisation_energy_eV": 4.47, "bare_electron_affinity_eV": 2.23}, "film": {"formula": "Hf2Te", "space_group": "C2/m", "lattice_lengths_A": [15.157, 3.735, 10.036], "face": "(100)", "cells_in_the_ending": 1, "outer_planes_before_relaxing": "Hf₂Te, Te at 0.8 Å, Hf at 2.1 Å, Hf₂ at 2.5 Å", "on_the_relaxed_bare_face": "each element's outermost atom lies at a depth of 0.0 Å for Te and 0.3 Å for Hf", "note": "The lattice lengths are the unstrained crystal's, and the bare levels the strained film's.", "bare_work_function_eV": 4.12}, "fit": "3 cells of Hf₂Te(100) on 3 of Pr₂O₂Te(103), with [011] along [3-3-1], in 109.1 Å² and 177 atoms; the film is strained by +1.0% and −3.9% in the plane and +1.5% along its normal", "values": {"electron_barrier_eV": 0.65, "hole_barrier_eV": 1.6, "work_of_separation_J_per_m2": 1.3, "shortest_distance_across_A": 2.03, "interface_dipole_eV": 1.25}, "standard_errors": {}, "definitions": {"electron_barrier_eV": "The substrate's conduction edge less the Fermi level.", "hole_barrier_eV": "The Fermi level less the substrate's valence edge.", "work_of_separation_J_per_m2": "The energy to part the interface into two relaxed slabs, with the film still strained.", "shortest_distance_across_A": "The shortest distance between an atom of the substrate and one of the film.", "interface_dipole_eV": "How far joining raises the film's levels against the substrate's, from where a common vacuum level puts them."}, "search": ["the learned potential PET-MAD, with D3's dispersion, relaxed 32 placings, and has a work of separation of 1.27 J/m² for this one", "Pr₂O₂Te ends, before relaxing and in one cell of its face, in O, Pr₂Te at 0.7 Å, O at 1.5 Å, O at 3.0 Å", "Hf₂Te ends, before relaxing and in one cell of its face, in Hf₂Te, Te at 0.8 Å, Hf at 2.1 Å, Hf₂ at 2.5 Å", "the potential has no spin, and was given La in place of Pr"], "other_endings": [], "bonding": "shortest distance across 2.03 Å (Hf–O, the film's atom first); contacts within 1.17 times their covalent radii and 0.7 Å of both atoms' shortest: Hf–O 1.8 per nm² at 2.03–2.09 Å, Hf–Te 2.8 per nm² at 2.99–3.18 Å, Te–Pr 4.6 per nm² at 3.27–3.89 Å, Hf–Pr 3.7 per nm² at 3.51–4.14 Å", "structure": {"cell_A": [[-6.118, -8.915, 0.0], [6.118, -8.915, 0.0], [0.0, 0.0, 48.0]], "symbols": "O Pr Te Pr O O Pr Te Pr O O Pr Te Pr O O Pr Te Pr O O Pr Te Pr O O Pr Te Pr O O Pr Te Pr O O Pr Te Pr O O Pr Te Pr O O Pr Te Pr O O Pr Te Pr O O Pr Te Pr O O Pr Te Pr O O Pr Te Pr O O Pr Te Pr O O Pr Te Pr O O Pr Te Pr O O Pr Te Pr O O Pr Te Pr O O Pr Te Pr O O Pr Te Pr O Te Hf Hf Te Hf Hf Hf Hf Te Hf Hf Te Te Hf Hf Te Hf Hf Hf Hf Te Hf Hf Te Te Hf Hf Te Hf Hf Hf Hf Te Hf Hf Te Te Hf Hf Te Hf Hf Hf Hf Te Hf Hf Te Te Hf Hf Te Hf Hf Hf Hf Te Hf Hf Te Te Hf Hf Te Hf Hf Hf Hf Te Hf Hf Te", "substrate_atoms": 105, "positions_from_the_learned_potential_A": [[0.0, -4.91, 6.77], [-0.0, -7.17, 7.46], [-0.01, -1.06, 7.45], [-2.04, -4.04, 7.48], [-2.04, -6.26, 8.21], [0.0, -7.6, 9.73], [4.08, -9.91, 10.34], [0.0, -3.86, 10.41], [-2.04, -6.75, 10.57], [-0.0, -0.09, 11.2], [4.08, -10.39, 12.7], [-2.04, -3.74, 13.37], [-0.0, -6.64, 13.44], [0.0, -0.62, 13.51], [-0.0, -2.88, 14.18], [-2.04, -4.28, 15.67], [-2.04, -6.54, 16.34], [4.08, -9.43, 16.41], [0.0, -3.42, 16.48], [-0.0, -5.68, 17.15], [-2.04, -7.08, 18.63], [-0.0, -0.42, 19.3], [-2.04, -3.32, 19.37], [0.0, -6.22, 19.44], [-0.0, -8.47, 20.12], [-0.0, -0.91, 21.64], [0.0, -3.19, 22.23], [-2.04, -6.05, 22.41], [4.09, -8.95, 22.43], [4.07, -11.21, 23.08], [0.03, -3.69, 24.58], [0.01, -5.91, 25.27], [-2.01, -8.89, 25.15], [4.09, -11.7, 25.36], [-1.94, -5.07, 26.24], [-2.04, -13.82, 6.77], [4.08, -7.17, 7.46], [-2.05, -9.98, 7.45], [2.03, -4.04, 7.48], [2.04, -6.26, 8.21], [4.08, -7.6, 9.73], [-4.08, -9.91, 10.34], [-2.04, -12.78, 10.41], [2.04, -6.75, 10.57], [-2.04, -9.01, 11.2], [-4.08, -10.39, 12.7], [2.04, -3.74, 13.37], [4.08, -6.64, 13.44], [-2.04, -9.53, 13.51], [-2.04, -11.79, 14.18], [2.04, -4.28, 15.67], [2.04, -6.54, 16.34], [-4.08, -9.43, 16.41], [-2.04, -12.33, 16.48], [-2.04, -14.59, 17.15], [2.04, -7.08, 18.63], [-2.04, -9.33, 19.3], [2.04, -3.32, 19.37], [4.08, -6.22, 19.44], [4.08, -8.47, 20.12], [-2.04, -9.87, 21.6], [-2.05, -12.12, 22.28], [2.05, -6.15, 22.54], [-4.06, -8.94, 22.43], [-4.09, -11.22, 23.09], [-2.09, -12.58, 24.65], [-2.05, -14.8, 25.38], [2.06, -8.82, 26.05], [-4.11, -11.55, 25.39], [2.01, -4.89, 26.31], [2.04, -13.82, 6.77], [-4.08, -7.17, 7.46], [2.03, -9.98, 7.45], [-0.0, -12.95, 7.48], [-0.0, -15.18, 8.21], [-4.08, -7.6, 9.73], [-0.0, -9.91, 10.34], [2.04, -12.78, 10.41], [-0.0, -15.66, 10.57], [2.04, -9.01, 11.2], [-0.0, -10.39, 12.7], [-0.0, -12.65, 13.37], [-4.08, -6.64, 13.44], [2.04, -9.53, 13.51], [2.04, -11.79, 14.18], [-0.0, -13.19, 15.67], [-0.0, -15.45, 16.34], [-0.0, -9.43, 16.41], [2.04, -12.33, 16.48], [2.04, -14.59, 17.15], [-0.0, -15.99, 18.63], [2.04, -9.33, 19.3], [-0.0, -12.23, 19.37], [-4.08, -6.22, 19.44], [-4.08, -8.47, 20.12], [2.04, -9.84, 21.65], [2.05, -12.13, 22.25], [-0.0, -15.05, 22.48], [-0.02, -8.98, 22.42], [0.02, -11.26, 23.11], [2.07, -12.65, 24.64], [2.01, -14.88, 25.39], [5.99, -8.94, 25.71], [-0.0, -11.77, 25.4], [-0.04, -14.05, 25.91], [4.66, -7.05, 41.23], [3.82, -9.85, 41.1], [0.91, -9.71, 40.96], [0.12, -12.48, 40.48], [0.15, -17.03, 39.11], [3.16, -8.13, 38.68], [2.22, -11.0, 38.6], [-0.89, -11.0, 38.21], [-0.88, -15.56, 36.84], [4.51, -9.36, 36.16], [1.57, -9.27, 36.16], [0.71, -12.07, 36.08], [3.66, -5.57, 33.54], [2.81, -8.37, 33.46], [-0.13, -8.27, 33.46], [-0.88, -11.0, 32.77], [-0.87, -15.5, 31.43], [2.18, -6.63, 30.94], [1.2, -9.5, 30.93], [0.14, -12.52, 30.56], [0.22, -17.01, 29.26], [3.61, -7.95, 28.46], [2.62, -10.71, 28.54], [-0.3, -10.58, 28.49], [0.58, -1.11, 41.23], [-0.25, -3.91, 41.1], [2.95, -12.69, 40.96], [-3.96, -6.54, 40.48], [-3.93, -11.08, 39.11], [-0.92, -2.18, 38.68], [-1.86, -5.06, 38.6], [1.15, -13.97, 38.21], [-4.96, -9.61, 36.84], [0.43, -3.42, 36.16], [3.6, -12.25, 36.16], [-3.37, -6.13, 36.08], [5.7, -8.54, 33.54], [-1.27, -2.42, 33.46], [1.91, -11.25, 33.46], [1.17, -13.97, 32.81], [-4.91, -9.68, 31.41], [4.21, -9.59, 30.98], [3.28, -12.48, 30.96], [-3.92, -6.51, 30.57], [-3.88, -11.09, 29.05], [-0.56, -1.88, 28.51], [-1.47, -4.82, 28.27], [1.77, -13.49, 28.48], [2.62, -4.08, 41.23], [1.79, -6.88, 41.1], [-1.13, -6.74, 40.96], [-1.92, -9.51, 40.48], [-1.89, -14.06, 39.11], [1.12, -5.15, 38.68], [0.18, -8.03, 38.6], [-2.93, -8.03, 38.21], [-2.92, -12.59, 36.84], [2.47, -6.39, 36.16], [-0.47, -6.3, 36.16], [-1.33, -9.1, 36.08], [1.62, -2.6, 33.54], [0.77, -5.4, 33.46], [-2.17, -5.3, 33.46], [-2.92, -8.04, 32.78], [-2.9, -12.59, 31.37], [0.15, -3.68, 30.94], [-0.82, -6.55, 30.96], [-1.92, -9.53, 30.55], [-1.82, -14.1, 29.07], [1.53, -4.93, 28.29], [0.56, -7.77, 28.47], [-2.31, -7.61, 28.49]], "relaxed_positions_A": [[0.0, -4.91, 6.77], [-0.0, -7.17, 7.46], [-0.01, -1.06, 7.45], [-2.04, -4.04, 7.48], [-2.04, -6.26, 8.21], [0.0, -7.6, 9.73], [4.08, -9.91, 10.34], [0.0, -3.86, 10.41], [-2.04, -6.75, 10.57], [-0.0, -0.09, 11.2], [4.08, -10.39, 12.7], [-2.04, -3.74, 13.37], [0.0, -6.64, 13.44], [0.0, -0.62, 13.51], [0.0, -2.88, 14.18], [-2.04, -4.28, 15.67], [-2.04, -6.54, 16.34], [4.08, -9.43, 16.41], [0.0, -3.42, 16.48], [0.0, -5.68, 17.15], [-2.04, -7.08, 18.63], [0.0, -0.42, 19.3], [-2.04, -3.32, 19.37], [0.0, -6.22, 19.44], [0.0, -8.47, 20.12], [0.01, -0.95, 21.58], [-0.01, -3.21, 22.25], [-2.04, -6.05, 22.33], [4.12, -8.99, 22.41], [4.08, -11.23, 23.05], [0.04, -3.76, 24.52], [0.03, -5.97, 25.3], [-1.97, -8.88, 25.07], [4.15, -11.76, 25.39], [-1.98, -5.13, 26.21], [-2.04, -13.82, 6.77], [4.08, -7.17, 7.46], [-2.05, -9.98, 7.45], [2.03, -4.04, 7.48], [2.04, -6.26, 8.21], [4.08, -7.6, 9.73], [-4.08, -9.91, 10.34], [-2.04, -12.78, 10.41], [2.04, -6.75, 10.57], [-2.04, -9.01, 11.2], [-4.08, -10.39, 12.7], [2.04, -3.74, 13.37], [4.08, -6.64, 13.44], [-2.04, -9.53, 13.51], [-2.04, -11.79, 14.18], [2.04, -4.28, 15.67], [2.04, -6.54, 16.34], [-4.08, -9.43, 16.41], [-2.04, -12.33, 16.48], [-2.04, -14.59, 17.15], [2.04, -7.08, 18.63], [-2.04, -9.33, 19.3], [2.04, -3.32, 19.37], [4.08, -6.22, 19.44], [4.08, -8.47, 20.12], [-2.03, -9.9, 21.56], [-2.03, -12.13, 22.33], [2.07, -6.21, 22.52], [-4.06, -8.99, 22.42], [-4.08, -11.27, 23.06], [-2.09, -12.61, 24.66], [-2.04, -14.85, 25.37], [2.1, -8.79, 26.13], [-4.14, -11.63, 25.37], [2.04, -4.96, 26.28], [2.04, -13.82, 6.77], [-4.08, -7.17, 7.46], [2.03, -9.98, 7.45], [-0.0, -12.95, 7.48], [-0.0, -15.18, 8.21], [-4.08, -7.6, 9.73], [-0.0, -9.91, 10.34], [2.04, -12.78, 10.41], [-0.0, -15.66, 10.57], [2.04, -9.01, 11.2], [0.0, -10.39, 12.7], [0.0, -12.65, 13.37], [-4.08, -6.64, 13.44], [2.04, -9.53, 13.51], [2.04, -11.79, 14.18], [0.0, -13.19, 15.67], [0.0, -15.45, 16.34], [0.0, -9.43, 16.41], [2.04, -12.33, 16.48], [2.04, -14.59, 17.15], [0.0, -15.99, 18.63], [2.04, -9.33, 19.3], [0.0, -12.23, 19.37], [-4.08, -6.22, 19.44], [-4.08, -8.47, 20.12], [2.05, -9.85, 21.63], [2.07, -12.14, 22.29], [0.0, -15.03, 22.39], [-0.03, -9.01, 22.39], [0.03, -11.27, 23.11], [2.09, -12.68, 24.62], [2.05, -14.9, 25.39], [6.07, -8.96, 25.38], [0.02, -11.83, 25.39], [-0.02, -14.1, 25.9], [4.58, -7.13, 41.26], [3.74, -9.93, 41.12], [0.83, -9.79, 40.98], [0.04, -12.56, 40.51], [0.07, -17.11, 39.13], [3.08, -8.2, 38.71], [2.14, -11.08, 38.62], [-0.97, -11.08, 38.23], [-0.96, -15.64, 36.86], [4.43, -9.44, 36.18], [1.49, -9.35, 36.18], [0.63, -12.15, 36.1], [3.58, -5.65, 33.56], [2.73, -8.45, 33.48], [-0.21, -8.35, 33.48], [-0.93, -11.07, 32.81], [-0.95, -15.57, 31.42], [2.06, -6.62, 30.94], [1.17, -9.54, 30.94], [0.06, -12.56, 30.56], [0.14, -17.08, 29.2], [3.5, -7.98, 28.65], [2.58, -10.78, 28.57], [-0.34, -10.64, 28.42], [0.5, -1.19, 41.26], [-0.33, -3.99, 41.12], [2.87, -12.76, 40.98], [-4.04, -6.62, 40.51], [-4.01, -11.16, 39.13], [-1.0, -2.26, 38.71], [-1.94, -5.14, 38.62], [1.07, -14.05, 38.23], [-5.04, -9.69, 36.86], [0.35, -3.5, 36.18], [3.52, -12.32, 36.18], [-3.45, -6.21, 36.1], [5.62, -8.62, 33.56], [-1.35, -2.5, 33.48], [1.83, -11.32, 33.48], [1.08, -14.04, 32.82], [-4.97, -9.71, 31.41], [4.18, -9.72, 30.98], [3.21, -12.57, 31.0], [-4.01, -6.61, 30.6], [-3.93, -11.15, 29.04], [-0.61, -1.97, 28.51], [-1.53, -4.88, 28.23], [1.73, -13.55, 28.49], [2.54, -4.16, 41.26], [1.7, -6.96, 41.12], [-1.21, -6.82, 40.98], [-2.0, -9.59, 40.51], [-1.97, -14.13, 39.13], [1.04, -5.23, 38.71], [0.1, -8.11, 38.62], [-3.01, -8.11, 38.23], [-3.0, -12.66, 36.86], [2.39, -6.47, 36.18], [-0.55, -6.38, 36.18], [-1.41, -9.18, 36.1], [1.54, -2.67, 33.56], [0.69, -5.47, 33.48], [-2.25, -5.38, 33.48], [-2.98, -8.12, 32.82], [-2.97, -12.62, 31.39], [0.09, -3.75, 30.93], [-0.92, -6.64, 31.0], [-1.95, -9.64, 30.55], [-1.89, -14.13, 29.08], [1.48, -4.94, 28.24], [0.46, -7.78, 28.52], [-2.4, -7.67, 28.48]], "largest_force_eV_per_A": 0.021}, "run_times": ["structure search with the learned potential PET-MAD and D3 (177 atoms): 162 s on 16 vCPUs (AMD EPYC).", "r²SCAN+rVV10 potentials and edges of a bulk crystal in our DFT code (5 atoms): 6 s on 16 vCPUs (AMD EPYC).", "HSE06 band edges of a bulk crystal in our DFT code (5 atoms): 37 s on 16 vCPUs (Intel Xeon).", "r²SCAN+rVV10 relaxation of a slab in our DFT code, 3 runs (72 to 177 atoms): 206 to 1,380 s each on 16 vCPUs (AMD EPYC, Intel Xeon).", "r²SCAN+rVV10 single point of a slab in our DFT code (177 atoms): 871 s on 60 vCPUs (Intel Xeon).", "r²SCAN+rVV10 single point of a slab in our DFT code, 2 runs (72 to 105 atoms): 193 to 234 s each on 16 vCPUs (AMD EPYC)."]}